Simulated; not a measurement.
{"series": "Thermal ALD from Ti(CH3)Cl3 and SiHCl3 and then H2", "what_changes": "the film or its face", "about": "These values are gathered from the members' own records, and the series may have further members that aren't given here. A pair of members is compared in the methods that have both. The methods disagree on it if two put it in opposite orders, each by more than any stated margin, and it's otherwise too close to tell if one is within that margin. Signs are counted likewise. A percentage is null where the mean size is within the margin. Agreement between methods doesn't show that they're right.", "quantities": [{"quantity": "the lowest temperature at which the precursor by itself goes on depositing its metal, or a carbide, nitride, oxide or phosphide of it, in K", "methods_and_checks": ["Our own mean-field simulations of thermal ALD on one face of the film, every 25 °C from 50 to 650 °C, with rate constants from plane-wave DFT: rev-vdW-DF2's structures and vibrations, and each functional's single points. Doses are 10 Pa of the precursor for 2 s and 100 Pa of each co-reactant for 10 s. optB88-vdW is close kin to rev-vdW-DF2, and RPBE has no dispersion, which can give a molecule a false barrier to landing. The model has only the film's own surface and buries free carbon only where a quantity says so, so it can miss the decomposition that ends a real window. It assumes that by-products never return, so that an uphill cycle can run, that a dose of Si or B limits itself, and that just one layer of a compound film can react in a cycle, and mixes freely. It also assumes that H and a co-reactant's own species don't crowd the precursor's, though in DFT's layers they do. Many windows rest on that, so a note gives rev-vdW-DF2's value with shared crowding where it differs. Each cycle has its own list of steps, whose choice can change a carbon-bearing precursor's growth hundreds of times, and decide whether there is any. A full layer can jam, since a step's products need their whole size in it, which can give a false lack of growth. Growth can be very sensitive to those sizes: making one residue 7% smaller cut one cycle's a hundredfold, and giving fragments that differ only in H their own sizes, in place of one, moved some onsets by over 200 K, in several functionals alike. Growth counts as the film's where it's near its composition, the precursor doesn't go on depositing with its residues, and no one foreign solid stays favoured, with over one atom a nm² of its foreign elements on the face, through all the doses (in unlimited growth, the precursor's) of the last cycle, or of most of the last ones where they swing. One usually is after some dose, so a real film may be impure. Growth doesn't count as self-limited where a longer dose of the precursor, or of a co-reactant with Al or Zn, was found to raise the deposit steeply, to several layers. All four functionals put every checked deposition from a halide, a carbonyl or RuO4 too far uphill, by about half of its enthalpy's mean size, so a lack of growth, or etching, may be false even where they agree. This model missed our pass mark against published processes (70% of each outcome right, and temperatures within 50 K, better than guessing their median and 75% in order). So did an earlier version, whose cases guided its changes. It ran at its own doses, on flat faces, and is fitted to no case, but wasn't built blind to any. Growth counted, self-limited or not, at any temperature that the paper tried, unless one foreign solid stayed favoured. The figures are rev-vdW-DF2's. Its new cases are too few for a pass. Of 6 processes that grew the metal, it grew it in 3, but all of those are just old cases with one more dose. In 6 that grew an oxide or a nitride, it grew no metal, but nothing else either. For 7 precursors, its temperatures of decomposition were a mean 219 K from the published ones (42% of the absolute temperature; +162 K with its sign), or 120 K (23%; +40 K) if their carbon can become graphite, against 85 K for guessing their median. Many of the published ones are only upper bounds, and one is disputed. On the old cases, which are no test of the changes, it grew the metal in 19 of the 24 that did (RPBE in 4, and rev-vdW-DF2 in 2 if every adsorbate crowds every other), and wrongly in 3 of the 11 that didn't. It was off by 78 K (16%; +58 K) in 18 lowest reported temperatures of growth, against 47 K for guessing, and by 267 K (50%; +255 K) in 8 of decomposition, or 126 K (24%; +37 K) with graphite, against 86 K. Temperatures outside 50 to 650 °C count as those ends, and without graphite 9 of the 15 precursors didn't decompose below 650 °C. Most of the processes that grew the metal burn the ligands of Ru, Rh or Ir, and none confirms the model's growth from a chloride, or of a silicide or an aluminide. The model also missed our pass mark on published processes for Co, Cu, Ni, Pt, W and four nitrides, with no silicide or aluminide among them. They were listed beforehand, but the model was then changed after runs on closely related cycles, and a few weren't calculated. In rev-vdW-DF2 it grew the metal in 13 of 15 that did (7 if every adsorbate crowds every other, and 4 in RPBE), though two of those were only a Cu precursor's own decomposition. The count stayed at 13 until more of nitrogen's steps were added, which made it 14, but that came after these results had been seen, so the gain is no test. It grew the metal in just 2 of 12 more that had been set aside as poorer tests. It grew a conducting nitride in 2 of 10 that did, and only from 450 °C. Of 28 that gave an oxide, another nitride or nothing, it wrongly grew the conductor in 11 (4 with that crowding), and nothing in 14. With O₂ or O₃ as the only co-reactant, all 12 processes of Co, Cu, Ni and W really gave oxides, but it gave the metal in 7. It was off by a mean 122 K (23% of the absolute temperature; +89 K with its sign) in 11 lowest reported temperatures of growth, most of all on the nitrides, against 79 K for guessing their median. In 11 temperatures of decomposition, many only bounds and none on Cu or Ni, it was off by 264 K (51%; +264 K), or 135 K (26%; +84 K) with graphite, against 66 K. Those figures count as 650 °C the 2 that didn't grow below that, and the 7 that didn't decompose (1 with graphite)."], "members": [{"member": "C49-TiSi₂(021)", "note": "No temperature can be given in rev-vdW-DF2, r²SCAN+rVV10, optB88-vdW and RPBE. With shared crowding, 598 K. The precursor's carbon has no sink in the model's main runs, so any that stays shuts the face, and limits the growth by assumption. A lack of deposition by the precursor alone, or a window's upper end, is therefore no sign that it's stable. In the other limit, if its carbon can also become graphite with no barrier, which may be too easy, the precursor alone first goes on depositing at 200 °C in rev-vdW-DF2. Only bare C atoms and chains become graphite, so any other fragments can jam the face, and delay that by over 100 K. In optB88-vdW the equations couldn't be integrated at some temperatures up to 400 °C, which count as giving no growth. Near or below the simulated amounts of Cl*, DFT's layers rebuild the face or react, so their saturation is unsure, and a real face may go on reacting."}, {"member": "C54-TiSi₂(111)", "note": "No temperature can be given in rev-vdW-DF2, r²SCAN+rVV10, optB88-vdW and RPBE. The precursor's carbon has no sink in the model's main runs, so any that stays shuts the face, and limits the growth by assumption. A lack of deposition by the precursor alone, or a window's upper end, is therefore no sign that it's stable. In the other limit, if its carbon can also become graphite with no barrier, which may be too easy, the precursor alone first goes on depositing at 200 °C in rev-vdW-DF2. Only bare C atoms and chains become graphite, so any other fragments can jam the face, and delay that by over 100 K. Near or below the simulated amounts of C*, DFT's layers rebuild the face or react, so their saturation is unsure, and a real face may go on reacting."}, {"member": "C54-TiSi₂(131)", "note": "No temperature can be given in rev-vdW-DF2 and r²SCAN+rVV10. With shared crowding, 523 K. Any metal from the precursor by itself grows at this compound face's rates, though it would soon cover the face, so such growth may be false. The precursor's carbon has no sink in the model's main runs, so any that stays shuts the face, and limits the growth by assumption. A lack of deposition by the precursor alone, or a window's upper end, is therefore no sign that it's stable. In the other limit, if its carbon can also become graphite with no barrier, which may be too easy, the precursor alone first goes on depositing at 275 °C in rev-vdW-DF2. Only bare C atoms and chains become graphite, so any other fragments can jam the face, and delay that by over 100 K. TiCl3 leaves as fast as its vapour pressure in the model allows at 200 to 225 °C in r²SCAN+rVV10; 225 to 250 °C in optB88-vdW. That rate is an upper bound, and the pressure can be several powers of ten off, so any etching, onset or end of growth there is unsure.", "optB88-vdW": 573.0, "RPBE": 598.0}, {"member": "Ti₅Si₃(0001)", "note": "With shared crowding, 548 K. Any metal from the precursor by itself grows at this compound face's rates, though it would soon cover the face, so such growth may be false. The precursor's carbon has no sink in the model's main runs, so any that stays shuts the face, and limits the growth by assumption. A lack of deposition by the precursor alone, or a window's upper end, is therefore no sign that it's stable. In the other limit, if its carbon can also become graphite with no barrier, which may be too easy, the precursor alone first goes on depositing at 425 °C in rev-vdW-DF2. Only bare C atoms and chains become graphite, so any other fragments can jam the face, and delay that by over 100 K. TiCl3 leaves as fast as its vapour pressure in the model allows at 200 °C in r²SCAN+rVV10. That rate is an upper bound, and the pressure can be several powers of ten off, so any etching, onset or end of growth there is unsure. Near or below the simulated amounts of C*, DFT's layers rebuild the face or react, so their saturation is unsure, and a real face may go on reacting.", "rev-vdW-DF2": 798.0, "r²SCAN+rVV10": 773.0, "optB88-vdW": 648.0, "RPBE": 598.0}], "agreement": {"all methods but RPBE": {"on_each_member's_sign": {"agree": 1, "disagree": 0}, "on_each_pair's_order": {"agree": 0, "disagree": 0}}, "all methods": {"on_each_member's_sign": {"agree": 2, "disagree": 0}, "on_each_pair's_order": {"agree": 0, "disagree": 0, "too_close_to_tell": 1}}, "RPBE against optB88-vdW": {"on_each_member's_sign": {"agree": 2, "disagree": 0}, "on_each_pair's_order": {"agree": 0, "disagree": 0, "too_close_to_tell": 1}, "mean_difference": -12.5, "mean_absolute_difference_as_percent_of_the_mean_size": 6.1, "mean_absolute_difference_in_changes_between_members_as_percent_of_their_mean_size": 100.0}}}, {"quantity": "the lowest temperature at which one dose of the precursor by itself leaves a C atom a nm² in broken ligands, in K", "methods_and_checks": ["Our own mean-field simulations of thermal ALD on one face of the film, every 25 °C from 50 to 650 °C, with rate constants from plane-wave DFT: rev-vdW-DF2's structures and vibrations, and each functional's single points. Doses are 10 Pa of the precursor for 2 s and 100 Pa of each co-reactant for 10 s. optB88-vdW is close kin to rev-vdW-DF2, and RPBE has no dispersion, which can give a molecule a false barrier to landing. The model has only the film's own surface and buries free carbon only where a quantity says so, so it can miss the decomposition that ends a real window. It assumes that by-products never return, so that an uphill cycle can run, that a dose of Si or B limits itself, and that just one layer of a compound film can react in a cycle, and mixes freely. It also assumes that H and a co-reactant's own species don't crowd the precursor's, though in DFT's layers they do. Many windows rest on that, so a note gives rev-vdW-DF2's value with shared crowding where it differs. Each cycle has its own list of steps, whose choice can change a carbon-bearing precursor's growth hundreds of times, and decide whether there is any. A full layer can jam, since a step's products need their whole size in it, which can give a false lack of growth. Growth can be very sensitive to those sizes: making one residue 7% smaller cut one cycle's a hundredfold, and giving fragments that differ only in H their own sizes, in place of one, moved some onsets by over 200 K, in several functionals alike. Growth counts as the film's where it's near its composition, the precursor doesn't go on depositing with its residues, and no one foreign solid stays favoured, with over one atom a nm² of its foreign elements on the face, through all the doses (in unlimited growth, the precursor's) of the last cycle, or of most of the last ones where they swing. One usually is after some dose, so a real film may be impure. Growth doesn't count as self-limited where a longer dose of the precursor, or of a co-reactant with Al or Zn, was found to raise the deposit steeply, to several layers. All four functionals put every checked deposition from a halide, a carbonyl or RuO4 too far uphill, by about half of its enthalpy's mean size, so a lack of growth, or etching, may be false even where they agree. This model missed our pass mark against published processes (70% of each outcome right, and temperatures within 50 K, better than guessing their median and 75% in order). So did an earlier version, whose cases guided its changes. It ran at its own doses, on flat faces, and is fitted to no case, but wasn't built blind to any. Growth counted, self-limited or not, at any temperature that the paper tried, unless one foreign solid stayed favoured. The figures are rev-vdW-DF2's. Its new cases are too few for a pass. Of 6 processes that grew the metal, it grew it in 3, but all of those are just old cases with one more dose. In 6 that grew an oxide or a nitride, it grew no metal, but nothing else either. For 7 precursors, its temperatures of decomposition were a mean 219 K from the published ones (42% of the absolute temperature; +162 K with its sign), or 120 K (23%; +40 K) if their carbon can become graphite, against 85 K for guessing their median. Many of the published ones are only upper bounds, and one is disputed. On the old cases, which are no test of the changes, it grew the metal in 19 of the 24 that did (RPBE in 4, and rev-vdW-DF2 in 2 if every adsorbate crowds every other), and wrongly in 3 of the 11 that didn't. It was off by 78 K (16%; +58 K) in 18 lowest reported temperatures of growth, against 47 K for guessing, and by 267 K (50%; +255 K) in 8 of decomposition, or 126 K (24%; +37 K) with graphite, against 86 K. Temperatures outside 50 to 650 °C count as those ends, and without graphite 9 of the 15 precursors didn't decompose below 650 °C. Most of the processes that grew the metal burn the ligands of Ru, Rh or Ir, and none confirms the model's growth from a chloride, or of a silicide or an aluminide. The model also missed our pass mark on published processes for Co, Cu, Ni, Pt, W and four nitrides, with no silicide or aluminide among them. They were listed beforehand, but the model was then changed after runs on closely related cycles, and a few weren't calculated. In rev-vdW-DF2 it grew the metal in 13 of 15 that did (7 if every adsorbate crowds every other, and 4 in RPBE), though two of those were only a Cu precursor's own decomposition. The count stayed at 13 until more of nitrogen's steps were added, which made it 14, but that came after these results had been seen, so the gain is no test. It grew the metal in just 2 of 12 more that had been set aside as poorer tests. It grew a conducting nitride in 2 of 10 that did, and only from 450 °C. Of 28 that gave an oxide, another nitride or nothing, it wrongly grew the conductor in 11 (4 with that crowding), and nothing in 14. With O₂ or O₃ as the only co-reactant, all 12 processes of Co, Cu, Ni and W really gave oxides, but it gave the metal in 7. It was off by a mean 122 K (23% of the absolute temperature; +89 K with its sign) in 11 lowest reported temperatures of growth, most of all on the nitrides, against 79 K for guessing their median. In 11 temperatures of decomposition, many only bounds and none on Cu or Ni, it was off by 264 K (51%; +264 K), or 135 K (26%; +84 K) with graphite, against 66 K. Those figures count as 650 °C the 2 that didn't grow below that, and the 7 that didn't decompose (1 with graphite)."], "members": [{"member": "C49-TiSi₂(021)", "note": "None up to 923 K in RPBE. Perhaps lower in rev-vdW-DF2, r²SCAN+rVV10 and optB88-vdW. With shared crowding, 473 K. The precursor's carbon has no sink in the model's main runs, so any that stays shuts the face, and limits the growth by assumption. A lack of deposition by the precursor alone, or a window's upper end, is therefore no sign that it's stable. In the other limit, if its carbon can also become graphite with no barrier, which may be too easy, the precursor alone first goes on depositing at 200 °C in rev-vdW-DF2. Only bare C atoms and chains become graphite, so any other fragments can jam the face, and delay that by over 100 K. In optB88-vdW the equations couldn't be integrated at some temperatures up to 400 °C, which count as giving no growth. Near or below the simulated amounts of Cl*, DFT's layers rebuild the face or react, so their saturation is unsure, and a real face may go on reacting.", "rev-vdW-DF2": 323.0, "r²SCAN+rVV10": 323.0, "optB88-vdW": 323.0}, {"member": "C54-TiSi₂(111)", "note": "None up to 923 K in RPBE. Perhaps lower in rev-vdW-DF2, r²SCAN+rVV10 and optB88-vdW. The precursor's carbon has no sink in the model's main runs, so any that stays shuts the face, and limits the growth by assumption. A lack of deposition by the precursor alone, or a window's upper end, is therefore no sign that it's stable. In the other limit, if its carbon can also become graphite with no barrier, which may be too easy, the precursor alone first goes on depositing at 200 °C in rev-vdW-DF2. Only bare C atoms and chains become graphite, so any other fragments can jam the face, and delay that by over 100 K. Near or below the simulated amounts of C*, DFT's layers rebuild the face or react, so their saturation is unsure, and a real face may go on reacting.", "rev-vdW-DF2": 323.0, "r²SCAN+rVV10": 323.0, "optB88-vdW": 323.0}, {"member": "C54-TiSi₂(131)", "note": "Perhaps lower in rev-vdW-DF2, r²SCAN+rVV10, optB88-vdW and RPBE. Any metal from the precursor by itself grows at this compound face's rates, though it would soon cover the face, so such growth may be false. The precursor's carbon has no sink in the model's main runs, so any that stays shuts the face, and limits the growth by assumption. A lack of deposition by the precursor alone, or a window's upper end, is therefore no sign that it's stable. In the other limit, if its carbon can also become graphite with no barrier, which may be too easy, the precursor alone first goes on depositing at 275 °C in rev-vdW-DF2. Only bare C atoms and chains become graphite, so any other fragments can jam the face, and delay that by over 100 K. TiCl3 leaves as fast as its vapour pressure in the model allows at 200 to 225 °C in r²SCAN+rVV10; 225 to 250 °C in optB88-vdW. That rate is an upper bound, and the pressure can be several powers of ten off, so any etching, onset or end of growth there is unsure.", "rev-vdW-DF2": 323.0, "r²SCAN+rVV10": 323.0, "optB88-vdW": 323.0, "RPBE": 323.0}, {"member": "Ti₅Si₃(0001)", "note": "Perhaps lower in rev-vdW-DF2, r²SCAN+rVV10, optB88-vdW and RPBE. Any metal from the precursor by itself grows at this compound face's rates, though it would soon cover the face, so such growth may be false. The precursor's carbon has no sink in the model's main runs, so any that stays shuts the face, and limits the growth by assumption. A lack of deposition by the precursor alone, or a window's upper end, is therefore no sign that it's stable. In the other limit, if its carbon can also become graphite with no barrier, which may be too easy, the precursor alone first goes on depositing at 425 °C in rev-vdW-DF2. Only bare C atoms and chains become graphite, so any other fragments can jam the face, and delay that by over 100 K. TiCl3 leaves as fast as its vapour pressure in the model allows at 200 °C in r²SCAN+rVV10. That rate is an upper bound, and the pressure can be several powers of ten off, so any etching, onset or end of growth there is unsure. Near or below the simulated amounts of C*, DFT's layers rebuild the face or react, so their saturation is unsure, and a real face may go on reacting.", "rev-vdW-DF2": 323.0, "r²SCAN+rVV10": 323.0, "optB88-vdW": 323.0, "RPBE": 323.0}], "agreement": {"all methods but RPBE": {"on_each_member's_sign": {"agree": 4, "disagree": 0}, "on_each_pair's_order": {"agree": 0, "disagree": 0, "too_close_to_tell": 6}}, "all methods": {"on_each_member's_sign": {"agree": 4, "disagree": 0}, "on_each_pair's_order": {"agree": 0, "disagree": 0, "too_close_to_tell": 6}}, "r²SCAN+rVV10 against rev-vdW-DF2": {"on_each_member's_sign": {"agree": 4, "disagree": 0}, "on_each_pair's_order": {"agree": 0, "disagree": 0, "too_close_to_tell": 6}, "mean_difference": 0.0, "mean_absolute_difference_as_percent_of_the_mean_size": 0.0, "mean_absolute_difference_in_changes_between_members_as_percent_of_their_mean_size": null}, "optB88-vdW against rev-vdW-DF2": {"on_each_member's_sign": {"agree": 4, "disagree": 0}, "on_each_pair's_order": {"agree": 0, "disagree": 0, "too_close_to_tell": 6}, "mean_difference": 0.0, "mean_absolute_difference_as_percent_of_the_mean_size": 0.0, "mean_absolute_difference_in_changes_between_members_as_percent_of_their_mean_size": null}, "RPBE against rev-vdW-DF2": {"on_each_member's_sign": {"agree": 2, "disagree": 0}, "on_each_pair's_order": {"agree": 0, "disagree": 0, "too_close_to_tell": 1}, "mean_difference": 0.0, "mean_absolute_difference_as_percent_of_the_mean_size": 0.0, "mean_absolute_difference_in_changes_between_members_as_percent_of_their_mean_size": null}}}, {"quantity": "the lowest temperature at which the precursor by itself goes on depositing if its carbon can also become graphite with no barrier, in K", "methods_and_checks": ["Our own mean-field simulations of thermal ALD on one face of the film, every 25 °C from 50 to 650 °C, with rate constants from plane-wave DFT: rev-vdW-DF2's structures and vibrations, and each functional's single points. Doses are 10 Pa of the precursor for 2 s and 100 Pa of each co-reactant for 10 s. optB88-vdW is close kin to rev-vdW-DF2, and RPBE has no dispersion, which can give a molecule a false barrier to landing. The model has only the film's own surface and buries free carbon only where a quantity says so, so it can miss the decomposition that ends a real window. It assumes that by-products never return, so that an uphill cycle can run, that a dose of Si or B limits itself, and that just one layer of a compound film can react in a cycle, and mixes freely. It also assumes that H and a co-reactant's own species don't crowd the precursor's, though in DFT's layers they do. Many windows rest on that, so a note gives rev-vdW-DF2's value with shared crowding where it differs. Each cycle has its own list of steps, whose choice can change a carbon-bearing precursor's growth hundreds of times, and decide whether there is any. A full layer can jam, since a step's products need their whole size in it, which can give a false lack of growth. Growth can be very sensitive to those sizes: making one residue 7% smaller cut one cycle's a hundredfold, and giving fragments that differ only in H their own sizes, in place of one, moved some onsets by over 200 K, in several functionals alike. Growth counts as the film's where it's near its composition, the precursor doesn't go on depositing with its residues, and no one foreign solid stays favoured, with over one atom a nm² of its foreign elements on the face, through all the doses (in unlimited growth, the precursor's) of the last cycle, or of most of the last ones where they swing. One usually is after some dose, so a real film may be impure. Growth doesn't count as self-limited where a longer dose of the precursor, or of a co-reactant with Al or Zn, was found to raise the deposit steeply, to several layers. All four functionals put every checked deposition from a halide, a carbonyl or RuO4 too far uphill, by about half of its enthalpy's mean size, so a lack of growth, or etching, may be false even where they agree. This model missed our pass mark against published processes (70% of each outcome right, and temperatures within 50 K, better than guessing their median and 75% in order). So did an earlier version, whose cases guided its changes. It ran at its own doses, on flat faces, and is fitted to no case, but wasn't built blind to any. Growth counted, self-limited or not, at any temperature that the paper tried, unless one foreign solid stayed favoured. The figures are rev-vdW-DF2's. Its new cases are too few for a pass. Of 6 processes that grew the metal, it grew it in 3, but all of those are just old cases with one more dose. In 6 that grew an oxide or a nitride, it grew no metal, but nothing else either. For 7 precursors, its temperatures of decomposition were a mean 219 K from the published ones (42% of the absolute temperature; +162 K with its sign), or 120 K (23%; +40 K) if their carbon can become graphite, against 85 K for guessing their median. Many of the published ones are only upper bounds, and one is disputed. On the old cases, which are no test of the changes, it grew the metal in 19 of the 24 that did (RPBE in 4, and rev-vdW-DF2 in 2 if every adsorbate crowds every other), and wrongly in 3 of the 11 that didn't. It was off by 78 K (16%; +58 K) in 18 lowest reported temperatures of growth, against 47 K for guessing, and by 267 K (50%; +255 K) in 8 of decomposition, or 126 K (24%; +37 K) with graphite, against 86 K. Temperatures outside 50 to 650 °C count as those ends, and without graphite 9 of the 15 precursors didn't decompose below 650 °C. Most of the processes that grew the metal burn the ligands of Ru, Rh or Ir, and none confirms the model's growth from a chloride, or of a silicide or an aluminide. The model also missed our pass mark on published processes for Co, Cu, Ni, Pt, W and four nitrides, with no silicide or aluminide among them. They were listed beforehand, but the model was then changed after runs on closely related cycles, and a few weren't calculated. In rev-vdW-DF2 it grew the metal in 13 of 15 that did (7 if every adsorbate crowds every other, and 4 in RPBE), though two of those were only a Cu precursor's own decomposition. The count stayed at 13 until more of nitrogen's steps were added, which made it 14, but that came after these results had been seen, so the gain is no test. It grew the metal in just 2 of 12 more that had been set aside as poorer tests. It grew a conducting nitride in 2 of 10 that did, and only from 450 °C. Of 28 that gave an oxide, another nitride or nothing, it wrongly grew the conductor in 11 (4 with that crowding), and nothing in 14. With O₂ or O₃ as the only co-reactant, all 12 processes of Co, Cu, Ni and W really gave oxides, but it gave the metal in 7. It was off by a mean 122 K (23% of the absolute temperature; +89 K with its sign) in 11 lowest reported temperatures of growth, most of all on the nitrides, against 79 K for guessing their median. In 11 temperatures of decomposition, many only bounds and none on Cu or Ni, it was off by 264 K (51%; +264 K), or 135 K (26%; +84 K) with graphite, against 66 K. Those figures count as 650 °C the 2 that didn't grow below that, and the 7 that didn't decompose (1 with graphite)."], "members": [{"member": "C49-TiSi₂(021)", "note": "No temperature can be given in RPBE. With shared crowding, 498 K. The precursor's carbon has no sink in the model's main runs, so any that stays shuts the face, and limits the growth by assumption. A lack of deposition by the precursor alone, or a window's upper end, is therefore no sign that it's stable. In the other limit, if its carbon can also become graphite with no barrier, which may be too easy, the precursor alone first goes on depositing at 200 °C in rev-vdW-DF2. Only bare C atoms and chains become graphite, so any other fragments can jam the face, and delay that by over 100 K. In optB88-vdW the equations couldn't be integrated at some temperatures up to 400 °C, which count as giving no growth. Near or below the simulated amounts of Cl*, DFT's layers rebuild the face or react, so their saturation is unsure, and a real face may go on reacting.", "rev-vdW-DF2": 473.0, "r²SCAN+rVV10": 523.0, "optB88-vdW": 473.0}, {"member": "C54-TiSi₂(111)", "note": "No temperature can be given in RPBE. The precursor's carbon has no sink in the model's main runs, so any that stays shuts the face, and limits the growth by assumption. A lack of deposition by the precursor alone, or a window's upper end, is therefore no sign that it's stable. In the other limit, if its carbon can also become graphite with no barrier, which may be too easy, the precursor alone first goes on depositing at 200 °C in rev-vdW-DF2. Only bare C atoms and chains become graphite, so any other fragments can jam the face, and delay that by over 100 K. Near or below the simulated amounts of C*, DFT's layers rebuild the face or react, so their saturation is unsure, and a real face may go on reacting.", "rev-vdW-DF2": 473.0, "r²SCAN+rVV10": 523.0, "optB88-vdW": 473.0}, {"member": "C54-TiSi₂(131)", "note": "With shared crowding, 498 K. Any metal from the precursor by itself grows at this compound face's rates, though it would soon cover the face, so such growth may be false. The precursor's carbon has no sink in the model's main runs, so any that stays shuts the face, and limits the growth by assumption. A lack of deposition by the precursor alone, or a window's upper end, is therefore no sign that it's stable. In the other limit, if its carbon can also become graphite with no barrier, which may be too easy, the precursor alone first goes on depositing at 275 °C in rev-vdW-DF2. Only bare C atoms and chains become graphite, so any other fragments can jam the face, and delay that by over 100 K. TiCl3 leaves as fast as its vapour pressure in the model allows at 200 to 225 °C in r²SCAN+rVV10; 225 to 250 °C in optB88-vdW. That rate is an upper bound, and the pressure can be several powers of ten off, so any etching, onset or end of growth there is unsure.", "rev-vdW-DF2": 548.0, "r²SCAN+rVV10": 548.0, "optB88-vdW": 548.0, "RPBE": 598.0}, {"member": "Ti₅Si₃(0001)", "note": "With shared crowding, 548 K. Any metal from the precursor by itself grows at this compound face's rates, though it would soon cover the face, so such growth may be false. The precursor's carbon has no sink in the model's main runs, so any that stays shuts the face, and limits the growth by assumption. A lack of deposition by the precursor alone, or a window's upper end, is therefore no sign that it's stable. In the other limit, if its carbon can also become graphite with no barrier, which may be too easy, the precursor alone first goes on depositing at 425 °C in rev-vdW-DF2. Only bare C atoms and chains become graphite, so any other fragments can jam the face, and delay that by over 100 K. TiCl3 leaves as fast as its vapour pressure in the model allows at 200 °C in r²SCAN+rVV10. That rate is an upper bound, and the pressure can be several powers of ten off, so any etching, onset or end of growth there is unsure. Near or below the simulated amounts of C*, DFT's layers rebuild the face or react, so their saturation is unsure, and a real face may go on reacting.", "rev-vdW-DF2": 698.0, "r²SCAN+rVV10": 723.0, "optB88-vdW": 648.0, "RPBE": 598.0}], "agreement": {"all methods but RPBE": {"on_each_member's_sign": {"agree": 4, "disagree": 0}, "on_each_pair's_order": {"agree": 3, "disagree": 0, "too_close_to_tell": 3}}, "all methods": {"on_each_member's_sign": {"agree": 4, "disagree": 0}, "on_each_pair's_order": {"agree": 2, "disagree": 0, "too_close_to_tell": 4}}, "r²SCAN+rVV10 against rev-vdW-DF2": {"on_each_member's_sign": {"agree": 4, "disagree": 0}, "on_each_pair's_order": {"agree": 3, "disagree": 0, "too_close_to_tell": 3}, "mean_difference": 31.2, "mean_absolute_difference_as_percent_of_the_mean_size": 5.7, "mean_absolute_difference_in_changes_between_members_as_percent_of_their_mean_size": 23.3}, "optB88-vdW against rev-vdW-DF2": {"on_each_member's_sign": {"agree": 4, "disagree": 0}, "on_each_pair's_order": {"agree": 5, "disagree": 0, "too_close_to_tell": 1}, "mean_difference": -12.5, "mean_absolute_difference_as_percent_of_the_mean_size": 2.3, "mean_absolute_difference_in_changes_between_members_as_percent_of_their_mean_size": 20.0}, "RPBE against rev-vdW-DF2": {"on_each_member's_sign": {"agree": 2, "disagree": 0}, "on_each_pair's_order": {"agree": 0, "disagree": 0, "too_close_to_tell": 1}, "mean_absolute_difference_as_percent_of_the_mean_size": 12.0, "mean_absolute_difference_in_changes_between_members_as_percent_of_their_mean_size": 100.0}}}, {"quantity": "the width of the film's window of self-limited growth up to 400 °C, in K (25 for each temperature in it)", "methods_and_checks": ["Our own mean-field simulations of thermal ALD on one face of the film, every 25 °C from 50 to 650 °C, with rate constants from plane-wave DFT: rev-vdW-DF2's structures and vibrations, and each functional's single points. Doses are 10 Pa of the precursor for 2 s and 100 Pa of each co-reactant for 10 s. optB88-vdW is close kin to rev-vdW-DF2, and RPBE has no dispersion, which can give a molecule a false barrier to landing. The model has only the film's own surface and buries free carbon only where a quantity says so, so it can miss the decomposition that ends a real window. It assumes that by-products never return, so that an uphill cycle can run, that a dose of Si or B limits itself, and that just one layer of a compound film can react in a cycle, and mixes freely. It also assumes that H and a co-reactant's own species don't crowd the precursor's, though in DFT's layers they do. Many windows rest on that, so a note gives rev-vdW-DF2's value with shared crowding where it differs. Each cycle has its own list of steps, whose choice can change a carbon-bearing precursor's growth hundreds of times, and decide whether there is any. A full layer can jam, since a step's products need their whole size in it, which can give a false lack of growth. Growth can be very sensitive to those sizes: making one residue 7% smaller cut one cycle's a hundredfold, and giving fragments that differ only in H their own sizes, in place of one, moved some onsets by over 200 K, in several functionals alike. Growth counts as the film's where it's near its composition, the precursor doesn't go on depositing with its residues, and no one foreign solid stays favoured, with over one atom a nm² of its foreign elements on the face, through all the doses (in unlimited growth, the precursor's) of the last cycle, or of most of the last ones where they swing. One usually is after some dose, so a real film may be impure. Growth doesn't count as self-limited where a longer dose of the precursor, or of a co-reactant with Al or Zn, was found to raise the deposit steeply, to several layers. All four functionals put every checked deposition from a halide, a carbonyl or RuO4 too far uphill, by about half of its enthalpy's mean size, so a lack of growth, or etching, may be false even where they agree. This model missed our pass mark against published processes (70% of each outcome right, and temperatures within 50 K, better than guessing their median and 75% in order). So did an earlier version, whose cases guided its changes. It ran at its own doses, on flat faces, and is fitted to no case, but wasn't built blind to any. Growth counted, self-limited or not, at any temperature that the paper tried, unless one foreign solid stayed favoured. The figures are rev-vdW-DF2's. Its new cases are too few for a pass. Of 6 processes that grew the metal, it grew it in 3, but all of those are just old cases with one more dose. In 6 that grew an oxide or a nitride, it grew no metal, but nothing else either. For 7 precursors, its temperatures of decomposition were a mean 219 K from the published ones (42% of the absolute temperature; +162 K with its sign), or 120 K (23%; +40 K) if their carbon can become graphite, against 85 K for guessing their median. Many of the published ones are only upper bounds, and one is disputed. On the old cases, which are no test of the changes, it grew the metal in 19 of the 24 that did (RPBE in 4, and rev-vdW-DF2 in 2 if every adsorbate crowds every other), and wrongly in 3 of the 11 that didn't. It was off by 78 K (16%; +58 K) in 18 lowest reported temperatures of growth, against 47 K for guessing, and by 267 K (50%; +255 K) in 8 of decomposition, or 126 K (24%; +37 K) with graphite, against 86 K. Temperatures outside 50 to 650 °C count as those ends, and without graphite 9 of the 15 precursors didn't decompose below 650 °C. Most of the processes that grew the metal burn the ligands of Ru, Rh or Ir, and none confirms the model's growth from a chloride, or of a silicide or an aluminide. The model also missed our pass mark on published processes for Co, Cu, Ni, Pt, W and four nitrides, with no silicide or aluminide among them. They were listed beforehand, but the model was then changed after runs on closely related cycles, and a few weren't calculated. In rev-vdW-DF2 it grew the metal in 13 of 15 that did (7 if every adsorbate crowds every other, and 4 in RPBE), though two of those were only a Cu precursor's own decomposition. The count stayed at 13 until more of nitrogen's steps were added, which made it 14, but that came after these results had been seen, so the gain is no test. It grew the metal in just 2 of 12 more that had been set aside as poorer tests. It grew a conducting nitride in 2 of 10 that did, and only from 450 °C. Of 28 that gave an oxide, another nitride or nothing, it wrongly grew the conductor in 11 (4 with that crowding), and nothing in 14. With O₂ or O₃ as the only co-reactant, all 12 processes of Co, Cu, Ni and W really gave oxides, but it gave the metal in 7. It was off by a mean 122 K (23% of the absolute temperature; +89 K with its sign) in 11 lowest reported temperatures of growth, most of all on the nitrides, against 79 K for guessing their median. In 11 temperatures of decomposition, many only bounds and none on Cu or Ni, it was off by 264 K (51%; +264 K), or 135 K (26%; +84 K) with graphite, against 66 K. Those figures count as 650 °C the 2 that didn't grow below that, and the 7 that didn't decompose (1 with graphite)."], "members": [{"member": "C49-TiSi₂(021)", "note": "The precursor's carbon has no sink in the model's main runs, so any that stays shuts the face, and limits the growth by assumption. A lack of deposition by the precursor alone, or a window's upper end, is therefore no sign that it's stable. In the other limit, if its carbon can also become graphite with no barrier, which may be too easy, the precursor alone first goes on depositing at 200 °C in rev-vdW-DF2. Only bare C atoms and chains become graphite, so any other fragments can jam the face, and delay that by over 100 K. In optB88-vdW the equations couldn't be integrated at some temperatures up to 400 °C, which count as giving no growth. Near or below the simulated amounts of Cl* and SiCl*, DFT's layers rebuild the face or react, so their saturation is unsure, and a real face may go on reacting.", "rev-vdW-DF2": 0.0, "r²SCAN+rVV10": 0.0, "optB88-vdW": 0.0, "RPBE": 0.0}, {"member": "C54-TiSi₂(111)", "note": "The precursor's carbon has no sink in the model's main runs, so any that stays shuts the face, and limits the growth by assumption. A lack of deposition by the precursor alone, or a window's upper end, is therefore no sign that it's stable. In the other limit, if its carbon can also become graphite with no barrier, which may be too easy, the precursor alone first goes on depositing at 200 °C in rev-vdW-DF2. Only bare C atoms and chains become graphite, so any other fragments can jam the face, and delay that by over 100 K. TiCl3 leaves as fast as its vapour pressure in the model allows at 200 to 225 °C in r²SCAN+rVV10. That rate is an upper bound, and the pressure can be several powers of ten off, so any etching, onset or end of growth there is unsure. In rev-vdW-DF2 at 150 and 250 to 400 °C a dose converts or removes nearly all of the main solid in the one layer within reach, so with a deeper reach it might go on. Near or below the simulated amounts of C* and Si*, DFT's layers rebuild the face or react, so their saturation is unsure, and a real face may go on reacting.", "rev-vdW-DF2": 0.0, "r²SCAN+rVV10": 0.0, "optB88-vdW": 0.0, "RPBE": 0.0}, {"member": "C54-TiSi₂(131)", "note": "With shared crowding, 0 K. The precursor's own deposition leaves 25 K of rev-vdW-DF2's window if its carbon can also become graphite with no barrier. At 300 °C rev-vdW-DF2 favours solid C after Ti(CH3)Cl3, by 1.02 eV an atom; and C after SiHCl3, by 0.69 eV an atom. The model keeps such atoms on top, for another dose to remove, so a real film may be less pure, or that solid. Any metal from the precursor by itself grows at this compound face's rates, though it would soon cover the face, so such growth may be false. The precursor's carbon has no sink in the model's main runs, so any that stays shuts the face, and limits the growth by assumption. A lack of deposition by the precursor alone, or a window's upper end, is therefore no sign that it's stable. In the other limit, if its carbon can also become graphite with no barrier, which may be too easy, the precursor alone first goes on depositing at 275 °C in rev-vdW-DF2. Only bare C atoms and chains become graphite, so any other fragments can jam the face, and delay that by over 100 K. TiCl3 leaves as fast as its vapour pressure in the model allows at 175 to 225 °C in rev-vdW-DF2; 200 to 250 °C in r²SCAN+rVV10; 225 to 250 °C in optB88-vdW. That rate is an upper bound, and the pressure can be several powers of ten off, so any etching, onset or end of growth there is unsure. Growth counts as self-limited at 375 to 450 °C in optB88-vdW, though it's unlimited at a lower temperature. Only thresholds tell the two apart, so it may still rise in step with the dose. At 225 °C in rev-vdW-DF2; 250 °C in r²SCAN+rVV10; 250 °C in optB88-vdW the cycles don't settle, but swing, and their mean is given. Such swings need the model's uniform layer, and may not be real. In rev-vdW-DF2 at 350 to 400 °C a dose converts or removes nearly all of the main solid in the one layer within reach, so with a deeper reach it might go on.", "RPBE": 0.0}, {"member": "Ti₅Si₃(0001)", "note": "Any metal from the precursor by itself grows at this compound face's rates, though it would soon cover the face, so such growth may be false. The precursor's carbon has no sink in the model's main runs, so any that stays shuts the face, and limits the growth by assumption. A lack of deposition by the precursor alone, or a window's upper end, is therefore no sign that it's stable. In the other limit, if its carbon can also become graphite with no barrier, which may be too easy, the precursor alone first goes on depositing at 425 °C in rev-vdW-DF2. Only bare C atoms and chains become graphite, so any other fragments can jam the face, and delay that by over 100 K. TiCl3 leaves as fast as its vapour pressure in the model allows at 200 °C in r²SCAN+rVV10. That rate is an upper bound, and the pressure can be several powers of ten off, so any etching, onset or end of growth there is unsure. In rev-vdW-DF2 at 350 to 400 °C a dose converts or removes nearly all of the main solid in the one layer within reach, so with a deeper reach it might go on. Near or below the simulated amounts of C*, DFT's layers rebuild the face or react, so their saturation is unsure, and a real face may go on reacting.", "rev-vdW-DF2": 0.0, "r²SCAN+rVV10": 0.0, "optB88-vdW": 0.0, "RPBE": 0.0}]}]}